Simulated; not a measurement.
{"material": "P3₁21 B₂O₃(01-11) on R3m MoS₂(0001)", "family": "junctions of semiconductors and insulators", "design": {"substrate": "MoS2 R3m", "film": "B2O3", "fit": 1}, "method": "One abrupt interface between two stoichiometric slabs in vacuum, at 0 K, with the film strained to the substrate. Indices are on the axes of each space group's standard setting. Each crystal was relaxed beforehand in r²SCAN+rVV10 in VASP. The learned potential PET-MAD ranked its faces and endings, and with D3 chose the arrangement, and but for magnetic metals and some other magnets set the film's thinning and inner displacements and each slab's far face, which DFT holds as they are. r²SCAN+rVV10 in our DFT code (PAW, 480 eV, dipole correction) relaxed up to 6 Å on each side of the interface, and the same atoms of each slab alone, for up to three pairs of endings. The values are those of the pair with the highest work of separation less the cost of its two cuts, which is the potential's less what the bare slabs gain in DFT. Band edges are those of the unstrained bulk crystals in HSE06, plus any spin–orbit shift from r²SCAN in VASP, lined up by the atoms' potentials in each slab's middle, and followed to the interface along any field there.", "check_against_measurements": {"summary": "The valence offsets were compared with published measurements on 103 pairs, whatever face was measured, and the conduction offsets on 40, many of them derived from measured gaps. They were 0.91 and 0.93 eV off (root mean square). Half of the valence offsets were within 0.38 eV, but 19 missed by over 1 eV, and the worst by 3.9 eV. Sorted afterwards, those with a face that is said to be made neutral by a partly filled plane, or with a warning of a field, did no better than predicting no change, and those with a gap of over 6 eV were about 1.2 eV off. The work and the dipole are unchecked. About a fifth of the library was added after this comparison: most of its magnets, ordered alloys and semimetals, every crystal of over 24 atoms, and those with Pr, Nd or a noble gas.", "properties": {"valence offset": {"bar": "missed, with a mean error in a change of 0.92 eV, against a bar of 0.35 and 1.76 for predicting no change", "least_change_taken_as_resolved": "0.95 eV"}, "conduction offset": {"bar": "missed, with a mean error in a change of 0.70 eV, against a bar of 0.35 and 1.42 for predicting no change", "least_change_taken_as_resolved": "0.95 eV"}}}, "known_limit": "Our DFT code often warns that a k-mesh, which is shifted off Γ, lacks the crystal's symmetry. For 107 bulk crystals with that warning, the HSE06 gaps were within 0.1 eV of VASP's. Its effect on the slabs is untested.", "warnings": ["Nothing tests how far the two crystals would react in time, or whether this interface could be grown. Other faces, endings or oxygen contents can give very different values."], "caution": "Some of these results are doubtful; see the notes after them.", "substrate": {"formula": "MoS2", "space_group": "R3m", "lattice_lengths_A": [3.178, 3.178, 18.608], "face": "(0001)", "cells_in_the_ending": 1, "outer_planes_before_relaxing": "S, Mo at 1.6 Å", "on_the_relaxed_bare_face": "each element's outermost atom lies at a depth of 0.0 Å for S and 1.6 Å for Mo", "hse06_gap_eV": 1.41, "r2scan_rvv10_gap_without_spin_orbit_coupling_eV": 1.02, "spin_orbit_coupling_included": true, "bare_ionisation_energy_eV": 5.74, "bare_electron_affinity_eV": 4.33}, "film": {"formula": "B2O3", "space_group": "P3_121", "lattice_lengths_A": [4.324, 4.324, 8.191], "face": "(01-11)", "cells_in_the_ending": 1, "outer_planes_before_relaxing": "BO₂, O at 0.6 Å, B₂O₂ at 1.1 Å, B₂O at 1.4 Å", "on_the_relaxed_bare_face": "each element's outermost atom lies at a depth of 0.0 Å for O and 0.4 Å for B", "note": "The lattice lengths are the unstrained crystal's, and the bare levels the strained film's.", "hse06_gap_eV": 8.51, "r2scan_rvv10_gap_without_spin_orbit_coupling_eV": 7.38, "spin_orbit_coupling_included": false, "bare_ionisation_energy_eV": 9.71, "bare_electron_affinity_eV": 1.2}, "fit": "2 cells of B₂O₃(01-11) on 9 of MoS₂(0001), with [2-1-10] along [41-50], in 78.7 Å² and 258 atoms; the film is strained by +4.3% and −3.2% in the plane and +0.4% along its normal", "values": {"valence_offset_eV": -4.03, "conduction_offset_eV": 3.07, "work_of_separation_J_per_m2": 0.25, "shortest_distance_across_A": 2.95, "interface_dipole_eV": -0.06, "alignment": "straddling (type I), with the lower conduction edge in MoS₂ and the higher valence edge in MoS₂"}, "standard_errors": {}, "definitions": {"valence_offset_eV": "The film's valence edge less the substrate's.", "conduction_offset_eV": "The film's conduction edge less the substrate's.", "work_of_separation_J_per_m2": "The energy to part the interface into two relaxed slabs, with the film still strained.", "shortest_distance_across_A": "The shortest distance between an atom of the substrate and one of the film.", "interface_dipole_eV": "How far joining raises the film's levels against the substrate's, from where a common vacuum level puts them."}, "search": ["the learned potential PET-MAD, with D3's dispersion, relaxed 32 placings, and has a work of separation of 0.28 J/m² for this one", "MoS₂ ends, before relaxing and in one cell of its face, in S, Mo at 1.6 Å", "B₂O₃ ends, before relaxing and in one cell of its face, in BO₂, O at 0.6 Å, B₂O₂ at 1.1 Å, B₂O at 1.4 Å", "B₂O₃ is chiral, and the search may have laid it in either hand"], "other_endings": [], "bonding": "shortest distance across 2.95 Å (O–S, the film's atom first); contacts within 1.17 times their covalent radii and 0.7 Å of both atoms' shortest: none", "structure": {"cell_A": [[-1.589, 8.256, 0.0], [-9.533, 0.0, 0.0], [0.0, 0.0, 53.76]], "symbols": "S Mo S S Mo S S Mo S S Mo S S Mo S S Mo S S Mo S S Mo S S Mo S S Mo S S Mo S S Mo S S Mo S S Mo S S Mo S S Mo S S Mo S S Mo S S Mo S S Mo S S Mo S S Mo S S Mo S S Mo S S Mo S S Mo S S Mo S S Mo S S Mo S S Mo S S Mo S S Mo S S Mo S S Mo S S Mo S S Mo S O B O O B O B O B O B O O B O O B O O B O B O B O B O O B O O B O O B O B O B O B O O B O O B O O B O B O B O B O O B O O B O O B O B O B O B O O B O O B O O B O B O B O B O O B O O B O O B O B O B O B O O B O O B O O B O B O B O B O O B O O B O O B O B O B O B O O B O O B O O B O B O B O B O O B O", "substrate_atoms": 108, "positions_from_the_learned_potential_A": [[-4.77, 0.93, 6.69], [-4.77, 2.76, 8.24], [-4.77, 0.93, 9.8], [-6.36, 0.0, 12.83], [-6.36, 1.83, 14.39], [-6.36, 0.0, 15.94], [-6.36, 1.83, 19.03], [-4.77, 0.92, 20.59], [-6.36, 1.83, 22.14], [-4.76, 0.91, 25.16], [-4.76, 2.74, 26.73], [-4.76, 0.91, 28.28], [-6.36, 3.68, 6.69], [-6.36, 5.51, 8.24], [-6.36, 3.68, 9.8], [-7.94, 2.75, 12.83], [-7.94, 4.59, 14.39], [-7.94, 2.75, 15.94], [-7.94, 4.59, 19.03], [-6.36, 3.67, 20.59], [-7.94, 4.59, 22.14], [-6.34, 3.67, 25.17], [-6.35, 5.5, 26.73], [-6.35, 3.66, 28.28], [-7.95, 6.43, 6.69], [-6.36, 0.01, 8.24], [-7.95, 6.43, 9.8], [-9.53, 5.5, 12.83], [-9.53, 7.34, 14.39], [-9.53, 5.5, 15.94], [-9.53, 7.34, 19.03], [-7.94, 6.42, 20.59], [-9.53, 7.34, 22.14], [-7.93, 6.42, 25.17], [-7.93, 8.25, 26.72], [-7.94, 6.42, 28.28], [-1.59, 0.93, 6.69], [-1.59, 2.76, 8.24], [-1.59, 0.93, 9.8], [-3.18, 0.0, 12.83], [-3.18, 1.83, 14.39], [-3.18, 0.0, 15.94], [-3.18, 1.83, 19.03], [-1.59, 0.92, 20.59], [-3.18, 1.83, 22.14], [-1.59, 0.91, 25.15], [-1.59, 2.74, 26.71], [-1.58, 0.9, 28.25], [-3.18, 3.68, 6.69], [-3.18, 5.51, 8.24], [-3.18, 3.68, 9.8], [-4.77, 2.75, 12.83], [-4.77, 4.59, 14.39], [-4.77, 2.75, 15.94], [-4.77, 4.59, 19.03], [-3.18, 3.67, 20.59], [-4.77, 4.59, 22.14], [-3.18, 3.66, 25.16], [-3.19, 5.5, 26.71], [-3.17, 3.66, 28.27], [-4.77, 6.43, 6.69], [-3.18, 0.01, 8.24], [-4.77, 6.43, 9.8], [-6.36, 5.5, 12.83], [-6.36, 7.34, 14.39], [-6.36, 5.5, 15.94], [-6.36, 7.34, 19.03], [-4.77, 6.42, 20.59], [-6.36, 7.34, 22.14], [-4.78, 6.42, 25.16], [-4.77, 8.25, 26.71], [-4.76, 6.42, 28.28], [-7.95, 0.93, 6.69], [-7.95, 2.76, 8.24], [-7.95, 0.93, 9.8], [-0.0, 0.0, 12.83], [-9.53, 1.83, 14.39], [-9.53, 0.0, 15.94], [-9.53, 1.83, 19.03], [-7.94, 0.92, 20.59], [-9.53, 1.83, 22.14], [-7.92, 0.92, 25.15], [-7.93, 2.74, 26.72], [-7.93, 0.9, 28.27], [-9.53, 3.68, 6.69], [-9.54, 5.51, 8.24], [-9.53, 3.68, 9.8], [-1.59, 2.75, 12.83], [-1.59, 4.59, 14.39], [-1.59, 2.75, 15.94], [-1.59, 4.59, 19.03], [-9.53, 3.67, 20.59], [-1.59, 4.59, 22.14], [-9.52, 3.66, 25.16], [-9.52, 5.5, 26.71], [-9.53, 3.66, 28.27], [-1.59, 6.43, 6.69], [-0.0, 0.01, 8.24], [-1.59, 6.43, 9.8], [-3.18, 5.5, 12.83], [-3.18, 7.34, 14.39], [-3.18, 5.5, 15.94], [-3.18, 7.34, 19.03], [-1.59, 6.42, 20.59], [-3.18, 7.34, 22.14], [-1.59, 6.41, 25.15], [-11.11, 8.25, 26.69], [-1.59, 6.43, 28.25], [-6.01, 6.71, 47.07], [-3.98, 2.26, 46.64], [-2.91, 3.12, 46.81], [-8.14, 7.48, 46.54], [-6.97, 6.98, 46.12], [-9.02, 4.9, 46.23], [-9.4, 7.73, 46.16], [-3.83, 1.18, 45.79], [-10.21, 5.42, 45.84], [-10.35, 6.78, 45.85], [-2.33, 3.49, 45.61], [-1.75, 4.7, 45.44], [-6.65, 6.78, 44.78], [-4.15, 5.72, 44.57], [-3.44, 6.89, 44.47], [-8.27, 8.03, 43.64], [-7.15, 7.25, 43.6], [-3.65, 0.84, 43.48], [-9.31, 5.14, 43.0], [-7.46, 0.25, 42.62], [-1.42, 6.69, 42.55], [-10.56, 5.39, 42.52], [-6.58, 6.83, 42.42], [-2.63, 7.21, 42.22], [-1.94, 4.44, 42.15], [-4.29, 5.32, 42.18], [-3.7, 6.48, 41.77], [-7.07, 0.08, 41.31], [-6.26, 7.45, 41.23], [-4.03, 0.4, 41.19], [-9.44, 5.59, 40.21], [-7.55, 0.64, 40.15], [-6.48, 6.73, 40.08], [-1.74, 6.85, 39.58], [-10.22, 6.09, 39.2], [-2.62, 4.26, 39.19], [-3.0, 7.09, 39.12], [-6.97, 0.26, 38.99], [-3.82, 4.79, 38.8], [-3.92, 6.15, 38.73], [-6.27, 7.03, 38.76], [-5.68, 8.19, 38.35], [-9.84, 5.91, 37.89], [-6.65, 0.9, 37.81], [-6.8, 6.24, 37.77], [-1.89, 7.3, 36.79], [-10.32, 6.48, 36.74], [-6.87, 0.18, 36.66], [-2.93, 4.43, 36.16], [-1.92, 3.6, 35.8], [-3.8, 1.85, 35.77], [-4.19, 4.68, 35.71], [-9.74, 6.12, 35.55], [-5.8, 6.51, 35.41], [-5.91, 7.86, 35.36], [-6.65, 0.5, 35.35], [-6.85, 5.79, 34.93], [-2.4, 7.47, 34.48], [-9.4, 6.78, 34.39], [-8.77, 7.98, 34.35], [-3.28, 4.73, 33.44], [-2.13, 3.97, 33.39], [-9.64, 6.12, 33.2], [-4.08, 2.01, 32.54], [-3.74, 5.33, 32.29], [-6.44, 7.72, 31.92], [-6.07, 6.4, 31.95], [-1.42, 3.87, 32.23], [-7.69, 8.24, 31.68], [-6.2, 1.34, 31.6], [-9.48, 6.45, 31.88], [-8.79, 7.52, 31.41], [-2.96, 5.32, 31.15], [-1.66, 4.93, 31.38], [-10.16, 5.7, 30.95], [-5.22, 2.58, 47.07], [-4.77, 6.39, 46.64], [-3.7, 7.25, 46.81], [-7.34, 3.36, 46.54], [-6.17, 2.85, 46.12], [-8.23, 0.77, 46.23], [-8.61, 3.6, 46.16], [-4.62, 5.3, 45.79], [-9.41, 1.29, 45.84], [-9.55, 2.65, 45.85], [-3.13, 7.62, 45.61], [-0.96, 0.58, 45.44], [-5.85, 2.65, 44.78], [-3.36, 1.6, 44.57], [-2.64, 2.76, 44.47], [-7.48, 3.9, 43.64], [-6.36, 3.12, 43.6], [-4.45, 4.97, 43.48], [-8.52, 1.01, 43.0], [-8.26, 4.38, 42.62], [-0.63, 2.56, 42.55], [-9.76, 1.26, 42.52], [-5.79, 2.7, 42.42], [-1.84, 3.08, 42.22], [-1.14, 0.31, 42.15], [-3.5, 1.19, 42.18], [-2.91, 2.36, 41.77], [-7.87, 4.21, 41.31], [-5.47, 3.32, 41.23], [-4.83, 4.53, 41.19], [-8.65, 1.46, 40.21], [-8.35, 4.77, 40.15], [-5.68, 2.6, 40.08], [-0.95, 2.72, 39.58], [-9.43, 1.96, 39.2], [-1.83, 0.13, 39.19], [-2.21, 2.96, 39.12], [-7.77, 4.39, 38.99], [-3.02, 0.66, 38.8], [-3.12, 2.02, 38.73], [-5.48, 2.9, 38.76], [-4.88, 4.06, 38.35], [-9.05, 1.79, 37.89], [-7.45, 5.03, 37.81], [-6.01, 2.11, 37.77], [-1.09, 3.17, 36.79], [-9.53, 2.35, 36.74], [-7.66, 4.31, 36.66], [-2.13, 0.3, 36.16], [-2.71, 7.73, 35.8], [-4.59, 5.98, 35.77], [-3.4, 0.55, 35.71], [-8.95, 1.99, 35.55], [-5.0, 2.38, 35.41], [-5.11, 3.74, 35.35], [-7.45, 4.63, 35.35], [-6.06, 1.67, 34.94], [-1.63, 3.34, 34.48], [-8.61, 2.65, 34.38], [-7.98, 3.86, 34.35], [-2.51, 0.56, 33.49], [-2.93, 8.1, 33.4], [-8.85, 2.0, 33.2], [-4.81, 6.15, 32.38], [-3.02, 1.19, 32.37], [-5.67, 3.58, 31.98], [-5.31, 2.27, 32.03], [-2.25, 8.04, 32.22], [-6.9, 4.11, 31.69], [-6.99, 5.47, 31.58], [-8.74, 2.36, 31.88], [-8.01, 3.4, 31.41], [-2.27, 1.21, 31.22], [-0.95, 0.86, 31.4], [-9.49, 1.66, 30.95]], "relaxed_positions_A": [[-4.77, 0.93, 6.69], [-4.77, 2.76, 8.24], [-4.77, 0.93, 9.8], [-6.36, 0.0, 12.83], [-6.36, 1.83, 14.39], [-6.36, 0.0, 15.94], [-6.36, 1.83, 19.03], [-4.77, 0.92, 20.59], [-6.36, 1.83, 22.14], [-4.78, 0.92, 25.22], [-4.78, 2.75, 26.77], [-4.77, 0.91, 28.32], [-6.36, 3.68, 6.69], [-6.36, 5.51, 8.24], [-6.36, 3.68, 9.8], [-7.94, 2.75, 12.83], [-7.94, 4.59, 14.39], [-7.94, 2.75, 15.94], [-7.94, 4.59, 19.03], [-6.36, 3.67, 20.59], [-7.94, 4.59, 22.14], [-6.37, 3.67, 25.22], [-6.37, 5.5, 26.77], [-6.37, 3.67, 28.33], [-7.95, 6.43, 6.69], [-6.36, 0.01, 8.24], [-7.95, 6.43, 9.8], [-9.53, 5.5, 12.83], [-9.53, 7.34, 14.39], [-9.53, 5.5, 15.94], [-9.53, 7.34, 19.03], [-7.94, 6.42, 20.59], [-9.53, 7.34, 22.14], [-7.95, 6.42, 25.21], [-7.95, 8.25, 26.76], [-7.96, 6.42, 28.32], [-1.59, 0.93, 6.69], [-1.59, 2.76, 8.24], [-1.59, 0.93, 9.8], [-3.18, 0.0, 12.83], [-3.18, 1.83, 14.39], [-3.18, 0.0, 15.94], [-3.18, 1.83, 19.03], [-1.59, 0.92, 20.59], [-3.18, 1.83, 22.14], [-1.6, 0.92, 25.2], [-1.6, 2.75, 26.76], [-1.58, 0.9, 28.28], [-3.18, 3.68, 6.69], [-3.18, 5.51, 8.24], [-3.18, 3.68, 9.8], [-4.77, 2.75, 12.83], [-4.77, 4.59, 14.39], [-4.77, 2.75, 15.94], [-4.77, 4.59, 19.03], [-3.18, 3.67, 20.59], [-4.77, 4.59, 22.14], [-3.19, 3.66, 25.21], [-3.19, 5.5, 26.76], [-3.18, 3.67, 28.32], [-4.77, 6.43, 6.69], [-3.18, 0.01, 8.24], [-4.77, 6.43, 9.8], [-6.36, 5.5, 12.83], [-6.36, 7.34, 14.39], [-6.36, 5.5, 15.94], [-6.36, 7.34, 19.03], [-4.77, 6.42, 20.59], [-6.36, 7.34, 22.14], [-4.78, 6.42, 25.21], [-4.78, 8.25, 26.76], [-4.78, 6.42, 28.32], [-7.95, 0.93, 6.69], [-7.95, 2.76, 8.24], [-7.95, 0.93, 9.8], [0.0, 0.0, 12.83], [-9.53, 1.83, 14.39], [-9.53, 0.0, 15.94], [-9.53, 1.83, 19.03], [-7.94, 0.92, 20.59], [-9.53, 1.83, 22.14], [-7.94, 0.93, 25.2], [-7.96, 2.75, 26.77], [-7.95, 0.91, 28.31], [-9.53, 3.68, 6.69], [-9.54, 5.51, 8.24], [-9.53, 3.68, 9.8], [-1.59, 2.75, 12.83], [-1.59, 4.59, 14.39], [-1.59, 2.75, 15.94], [-1.59, 4.59, 19.03], [-9.53, 3.67, 20.59], [-1.59, 4.59, 22.14], [-9.54, 3.67, 25.21], [-9.55, 5.5, 26.76], [-9.55, 3.67, 28.32], [-1.59, 6.43, 6.69], [-0.0, 0.01, 8.24], [-1.59, 6.43, 9.8], [-3.18, 5.5, 12.83], [-3.18, 7.34, 14.39], [-3.18, 5.5, 15.94], [-3.18, 7.34, 19.03], [-1.59, 6.42, 20.59], [-3.18, 7.34, 22.14], [-1.6, 6.41, 25.2], [-11.13, 8.25, 26.74], [-1.61, 6.44, 28.29], [-6.0, 6.7, 47.09], [-3.97, 2.26, 46.66], [-2.9, 3.11, 46.83], [-8.13, 7.48, 46.56], [-6.96, 6.97, 46.14], [-9.01, 4.9, 46.25], [-9.39, 7.73, 46.18], [-3.82, 1.17, 45.81], [-10.2, 5.42, 45.86], [-10.34, 6.78, 45.87], [-2.32, 3.48, 45.64], [-1.74, 4.7, 45.46], [-6.64, 6.77, 44.8], [-4.14, 5.72, 44.6], [-3.42, 6.89, 44.49], [-8.26, 8.03, 43.66], [-7.14, 7.25, 43.63], [-3.64, 0.84, 43.51], [-9.3, 5.13, 43.02], [-7.45, 0.25, 42.64], [-1.41, 6.68, 42.57], [-10.55, 5.39, 42.54], [-6.57, 6.83, 42.45], [-2.62, 7.2, 42.24], [-1.93, 4.44, 42.17], [-4.28, 5.32, 42.2], [-3.69, 6.48, 41.79], [-7.06, 0.08, 41.33], [-6.25, 7.44, 41.25], [-4.02, 0.4, 41.21], [-9.43, 5.59, 40.23], [-7.54, 0.64, 40.18], [-6.47, 6.73, 40.1], [-1.73, 6.85, 39.6], [-10.21, 6.08, 39.22], [-2.61, 4.26, 39.21], [-2.99, 7.08, 39.14], [-6.96, 0.26, 39.01], [-3.81, 4.78, 38.82], [-3.91, 6.14, 38.76], [-6.26, 7.02, 38.78], [-5.67, 8.19, 38.37], [-9.83, 5.91, 37.91], [-6.64, 0.89, 37.84], [-6.79, 6.23, 37.79], [-1.88, 7.29, 36.81], [-10.31, 6.47, 36.76], [-6.85, 0.18, 36.68], [-2.92, 4.43, 36.19], [-1.91, 3.6, 35.81], [-3.78, 1.86, 35.77], [-4.18, 4.68, 35.71], [-9.72, 6.12, 35.58], [-5.79, 6.5, 35.42], [-5.9, 7.86, 35.37], [-6.65, 0.5, 35.37], [-6.85, 5.79, 34.95], [-2.39, 7.47, 34.5], [-9.4, 6.77, 34.41], [-8.77, 7.98, 34.37], [-3.25, 4.72, 33.48], [-2.11, 3.95, 33.42], [-9.65, 6.12, 33.24], [-4.08, 2.02, 32.59], [-3.75, 5.33, 32.33], [-6.45, 7.72, 32.02], [-6.08, 6.4, 32.03], [-1.43, 3.86, 32.24], [-7.69, 8.24, 31.76], [-6.21, 1.34, 31.69], [-9.48, 6.45, 31.91], [-8.8, 7.52, 31.47], [-2.98, 5.31, 31.2], [-1.67, 4.93, 31.4], [-10.17, 5.71, 30.98], [-5.21, 2.57, 47.09], [-4.76, 6.38, 46.66], [-3.69, 7.24, 46.83], [-7.33, 3.35, 46.56], [-6.16, 2.84, 46.14], [-8.22, 0.77, 46.25], [-8.6, 3.6, 46.18], [-4.61, 5.3, 45.81], [-9.4, 1.29, 45.86], [-9.54, 2.65, 45.87], [-3.12, 7.61, 45.64], [-0.95, 0.57, 45.46], [-5.84, 2.64, 44.8], [-3.35, 1.59, 44.6], [-2.63, 2.76, 44.49], [-7.47, 3.9, 43.66], [-6.35, 3.12, 43.63], [-4.44, 4.96, 43.51], [-8.51, 1.0, 43.02], [-8.24, 4.38, 42.64], [-0.62, 2.56, 42.57], [-9.75, 1.26, 42.54], [-5.78, 2.7, 42.45], [-1.83, 3.08, 42.24], [-1.13, 0.31, 42.17], [-3.49, 1.19, 42.2], [-2.9, 2.35, 41.79], [-7.86, 4.2, 41.33], [-5.46, 3.31, 41.25], [-4.82, 4.53, 41.21], [-8.64, 1.46, 40.23], [-8.34, 4.77, 40.18], [-5.67, 2.6, 40.1], [-0.94, 2.72, 39.6], [-9.42, 1.95, 39.22], [-1.82, 0.13, 39.21], [-2.2, 2.96, 39.14], [-7.76, 4.39, 39.01], [-3.01, 0.65, 38.82], [-3.11, 2.02, 38.76], [-5.47, 2.9, 38.78], [-4.87, 4.06, 38.37], [-9.04, 1.78, 37.91], [-7.44, 5.02, 37.84], [-6.0, 2.1, 37.79], [-1.08, 3.16, 36.81], [-9.52, 2.35, 36.76], [-7.65, 4.31, 36.68], [-2.12, 0.3, 36.19], [-2.7, 7.73, 35.81], [-4.58, 5.98, 35.77], [-3.38, 0.55, 35.71], [-8.93, 1.99, 35.58], [-4.99, 2.38, 35.41], [-5.1, 3.74, 35.36], [-7.44, 4.63, 35.37], [-6.06, 1.67, 34.96], [-1.61, 3.32, 34.51], [-8.61, 2.65, 34.41], [-7.98, 3.85, 34.37], [-2.49, 0.57, 33.53], [-2.91, 8.09, 33.42], [-8.87, 2.0, 33.23], [-4.82, 6.15, 32.45], [-3.02, 1.2, 32.41], [-5.67, 3.59, 32.06], [-5.32, 2.28, 32.1], [-2.26, 8.03, 32.23], [-6.91, 4.1, 31.76], [-6.99, 5.47, 31.66], [-8.74, 2.35, 31.91], [-8.01, 3.4, 31.45], [-2.29, 1.21, 31.26], [-0.96, 0.85, 31.41], [-9.49, 1.66, 30.98]], "largest_force_eV_per_A": 0.201}, "notes_on_the_results": {"warnings": ["The slab of B₂O₃ carries a field, by which its levels are put 0.12 eV lower at the interface than in its middle. The values are less sure for that."]}, "run_times": ["structure search with the learned potential PET-MAD and D3 (258 atoms): 770 s on 16 vCPUs (Intel Xeon).", "r²SCAN+rVV10 potentials and edges of a bulk crystal in our DFT code, 2 runs (3 to 15 atoms): 5 to 9 s each on 16 vCPUs (AMD EPYC).", "HSE06 band edges of a bulk crystal in our DFT code, 2 runs (3 to 15 atoms): 14 to 17 s each on 16 vCPUs (AMD EPYC).", "r²SCAN+rVV10 relaxation of a slab in our DFT code, 3 runs (108 to 258 atoms): 41 to 764 s each on 16 vCPUs (AMD EPYC, Intel Xeon).", "r²SCAN+rVV10 single point of a slab in our DFT code, 3 runs (108 to 258 atoms): 56 to 278 s each on 16 vCPUs (AMD EPYC)."]}